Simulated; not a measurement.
{"formula": "InTa3S6", "space_group": "P6_3/mcm", "property": "plasma frequency and Fermi velocity", "method": {"name": "r²SCAN", "program": "The DFT code and BoltzTraP2 26.3.1", "known_error": "In our tests on 28 metals, its plasma frequencies missed the measured ones by 13% in the median and were mostly too high, most of all in the magnets Fe and FeSn, at 1.7 and 2.6 times the measured."}, "notes": ["BoltzTraP2 interpolated the bands from 120 irreducible k-points. The sums over the Fermi surface are at 300 K, without spin–orbit coupling. The plasma frequency is Drude's, unscreened. All electrons are taken to have one mean free path λ, which isn't calculated. Correlations that make electrons heavier are left out."], "structure": {"cell": {"a": 5.784, "c": 15.856}, "sites": [["In", "2b", 0, 0, 0], ["Ta", "2a", 0, 0, 0.25], ["Ta", "4c", "1/3", "2/3", 0.25], ["S", "12k", 0.3333, 0, 0.1522]], "relaxed_in": "r²SCAN", "starting_structure": "a guess, made by putting other elements into another crystal's structure, and relaxing or resizing it with learned potentials"}, "values": {"plasma_frequency_eV": 2.66, "rms_fermi_velocity_1e5_m_per_s": 3.83, "resistivity_times_mean_free_path_1e-16_ohm_m2": 26.9, "lowest_plasma_frequency_eV": 0.97, "highest_plasma_frequency_eV": 3.19, "resistivity_times_mean_free_path_along_best_axis_1e-16_ohm_m2": 18.6, "resistivity_times_mean_free_path_along_worst_axis_1e-16_ohm_m2": 247}, "ground_state": {"method": "r²SCAN", "program": "dft", "energy_above_hull_meV_per_atom": 0, "magnetic_order": "none"}, "notes_on_the_results": {"notes": ["The plasma frequency is 3.19 eV in the ab plane and 0.97 along c, with a root mean square of 2.66. On their own k-mesh, these sums have 0.42 states per eV and atom at the Fermi level.", "The resistivity times λ is 18.6 × 10⁻¹⁶ Ω m² in the ab plane and 247 along c, with a harmonic mean of 26.9."]}, "run_times": {"this_property": ["r²SCAN single point with band energies, 5 runs (20 atoms, 147 k-points): from 8 s (bands at 20 k-points) to 37 s (bands at 320 k-points) on 16 vCPUs (AMD EPYC), summing to 1.8 min.", "BoltzTraP2, band interpolation and Boltzmann transport, 3 runs (20 atoms, 7 bands): from 4 s (20 irreducible k-points) to 4 s (120 irreducible k-points) on 4 vCPUs (AMD EPYC), summing to 12 s.", "Together these used 29 vCPU-minutes."]}}